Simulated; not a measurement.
{"material": "amorphous Si₈₀Sr₁₄Ti₆ oxide", "family": "silicate, aluminate and oxynitride glasses", "design": {"Al": 0, "Mg": 0, "Sr": 14, "La": 0, "Y": 0, "Sc": 0, "Ta": 0, "Ti": 6, "nitrogen": 0}, "nominal_atomic_percent": {"Si": 27.97, "Sr": 4.89, "Ti": 2.1, "O": 65.03}, "method": "One small cell of this glass, which a learned potential quenched from the melt. r²SCAN in the DFT code relaxed the atoms without spin, in a cell whose volume the potential had set, and HSE06 was run on the result. A gap lies between a cell's highest filled and lowest empty levels at Γ, so tail and defect states count. The formation energy is from the elements' crystals and O₂ and N₂ molecules, with no correction. The quench is many orders of magnitude faster than any real melt's, and the glass has no hydrogen or pores, so a deposited film may be denser or lighter. This composition may crystallise or unmix when it is really melted.", "check_against_measurements": "None of these values has been checked against measurements.", "atoms_in_the_cell": {"O": 52, "Si": 22, "Sr": 4, "Ti": 2}, "shows_crystalline_order": false, "formation_energy_ev_per_atom": -2.986, "r2scan_gap_ev": 3.187, "hse06_gap_ev": 4.632, "relaxation": {"converged": true, "steps": 6, "energy_change_ev": -0.099, "largest_force_left_ev_per_angstrom": 0.057}, "structure_from_the_learned_potential": {"cubic_cell_side_angstrom": 10.669, "positions_angstrom": {"O": [[0.141, 1.827, 9.547], [10.618, 8.446, 9.554], [4.93, 8.041, 1.878], [3.072, 6.304, 2.492], [0.864, 5.705, 8.396], [3.797, 3.442, 7.628], [4.175, 9.598, 10.334], [9.717, 9.42, 5.483], [0.768, 4.989, 2.325], [1.057, 8.26, 4.104], [8.348, 7.067, 9.299], [10.366, 2.817, 1.322], [0.127, 7.113, 6.271], [0.135, 3.091, 3.926], [6.108, 2.843, 10.42], [7.175, 6.376, 5.449], [10.435, 0.372, 7.452], [4.905, 5.539, 6.37], [2.908, 0.214, 3.078], [3.307, 1.23, 0.625], [3.51, 5.672, 8.636], [2.275, 5.341, 6.3], [1.753, 2.005, 7.185], [8.546, 9.433, 10.495], [8.846, 2.594, 5.48], [6.231, 7.375, 7.69], [4.176, 0.816, 6.933], [8.549, 1.217, 0.565], [6.387, 10.103, 0.932], [7.01, 6.235, 2.794], [6.302, 2.295, 4.837], [6.979, 0.492, 9.181], [2.099, 5.327, 0.124], [5.998, 7.756, 10.189], [5.197, 4.495, 3.704], [6.994, 2.813, 7.353], [3.629, 2.771, 5.19], [5.063, 8.127, 5.515], [6.548, 5.19, 9.134], [8.651, 9.173, 7.842], [4.679, 2.194, 2.764], [2.2, 2.785, 2.249], [0.882, 7.337, 1.191], [9.209, 7.291, 4.088], [5.18, 5.101, 1.057], [1.677, 9.746, 0.555], [8.771, 3.463, 9.968], [8.711, 4.713, 4.014], [2.149, 0.272, 9.04], [7.849, 0.463, 6.32], [2.282, 7.676, 9.681], [10.421, 4.559, 6.155]], "Si": [[9.205, 10.247, 6.746], [2.867, 10.56, 10.459], [9.665, 2.279, 10.626], [4.918, 2.983, 4.213], [10.42, 8.033, 4.927], [3.347, 2.118, 6.699], [0.947, 1.114, 8.292], [5.808, 6.885, 6.168], [9.732, 3.79, 4.912], [7.545, 0.047, 10.588], [1.128, 8.352, 10.629], [8.013, 6.224, 4.065], [0.714, 3.381, 2.453], [5.373, 8.857, 0.558], [2.122, 6.118, 9.347], [3.243, 1.502, 2.295], [0.733, 5.708, 6.746], [6.752, 6.784, 9.125], [1.757, 6.03, 1.621], [3.627, 4.994, 7.144], [9.046, 8.524, 9.286], [7.439, 2.058, 6.013]], "Sr": [[7.049, 3.609, 1.881], [5.762, 9.928, 7.532], [3.279, 8.714, 3.812], [3.885, 3.555, 10.337]], "Ti": [[7.105, 3.414, 9.125], [5.059, 6.063, 2.435]]}}, "structure_relaxed_by_dft": {"cubic_cell_side_angstrom": 10.669, "positions_angstrom": {"O": [[0.17, 1.828, 9.548], [10.628, 8.439, 9.562], [4.929, 8.034, 1.85], [3.09, 6.267, 2.49], [0.851, 5.709, 8.411], [3.781, 3.443, 7.609], [4.183, 9.62, 10.334], [9.732, 9.431, 5.48], [0.755, 4.986, 2.34], [1.051, 8.214, 4.111], [8.359, 7.066, 9.282], [10.372, 2.823, 1.309], [0.101, 7.127, 6.301], [0.112, 3.088, 3.93], [6.159, 2.862, 10.397], [7.166, 6.35, 5.458], [10.444, 0.361, 7.467], [4.893, 5.529, 6.384], [2.888, 0.216, 3.085], [3.295, 1.242, 0.614], [3.487, 5.656, 8.64], [2.256, 5.376, 6.312], [1.75, 2.005, 7.174], [8.542, 9.425, 10.493], [8.834, 2.6, 5.503], [6.234, 7.379, 7.671], [4.181, 0.831, 6.927], [8.571, 1.207, 0.528], [6.394, 10.12, 0.921], [7.003, 6.217, 2.799], [6.281, 2.284, 4.866], [6.975, 0.478, 9.17], [2.1, 5.308, 0.13], [6.015, 7.8, 10.155], [5.21, 4.475, 3.694], [6.975, 2.796, 7.383], [3.612, 2.756, 5.169], [5.045, 8.077, 5.474], [6.545, 5.22, 9.155], [8.667, 9.175, 7.848], [4.665, 2.187, 2.753], [2.182, 2.774, 2.268], [0.891, 7.334, 1.212], [9.202, 7.283, 4.107], [5.191, 5.128, 1.042], [1.689, 9.739, 0.557], [8.809, 3.462, 9.936], [8.704, 4.715, 4.022], [2.175, 0.284, 9.031], [7.853, 0.464, 6.337], [2.287, 7.66, 9.709], [10.42, 4.565, 6.156]], "Si": [[9.21, 10.242, 6.751], [2.865, 10.56, 10.46], [9.681, 2.271, 10.615], [4.91, 2.974, 4.202], [10.415, 8.031, 4.933], [3.344, 2.119, 6.682], [0.956, 1.109, 8.285], [5.802, 6.87, 6.157], [9.717, 3.795, 4.922], [7.55, 0.045, 10.562], [1.135, 8.344, 10.647], [7.997, 6.226, 4.076], [0.704, 3.378, 2.461], [5.391, 8.874, 0.557], [2.11, 6.106, 9.36], [3.228, 1.494, 2.294], [0.713, 5.723, 6.761], [6.763, 6.81, 9.106], [1.757, 6.022, 1.633], [3.605, 5.0, 7.137], [9.052, 8.525, 9.285], [7.422, 2.049, 6.038]], "Sr": [[7.086, 3.684, 1.909], [5.742, 9.924, 7.543], [3.269, 8.72, 3.829], [3.922, 3.555, 10.303]], "Ti": [[7.148, 3.456, 9.115], [5.047, 6.076, 2.421]]}}, "run_times": ["a learned potential's quench at 7 K/ps in LAMMPS, 4 melts to a run, 4 runs (400 to 401 atoms): 2,776 to 3,240 s each on 4 vCPUs (Intel Xeon).", "a learned potential's quench of 6 small cells in LAMMPS (80 atoms): 281 s on 4 vCPUs (AMD EPYC).", "r²SCAN relaxation, 6 runs (80 atoms): 26 to 94 s each on 16 vCPUs (AMD EPYC, Intel Xeon).", "r²SCAN single point, 6 runs (80 atoms): 6 to 11 s each on 16 vCPUs (AMD EPYC, Intel Xeon).", "HSE06 single point, 6 runs (80 atoms): 13 to 33 s each on 16 vCPUs (AMD EPYC, Intel Xeon)."]}